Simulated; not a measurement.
{"material": "P4₂/mnm MgF₂(100) on Fd-3m C(110)", "family": "junctions of semiconductors and insulators", "design": {"substrate": "C", "film": "MgF2", "fit": 1}, "method": "One abrupt interface between two stoichiometric slabs in vacuum, at 0 K, with the film strained to the substrate. Indices are on the axes of each space group's standard setting. Each crystal was relaxed beforehand in r²SCAN+rVV10 in VASP. The learned potential PET-MAD ranked its faces and endings, and with D3 chose the arrangement, and but for magnetic metals and some other magnets set the film's thinning and inner displacements and each slab's far face, which DFT holds as they are. r²SCAN+rVV10 in our DFT code (PAW, 480 eV, dipole correction) relaxed up to 6 Å on each side of the interface, and the same atoms of each slab alone, for up to three pairs of endings. The values are those of the pair with the highest work of separation less the cost of its two cuts, which is the potential's less what the bare slabs gain in DFT. A bare slab of diamond, Si, Ge or SiC is then run again, as a single point, from alternating spins on its atoms that lack a fourth neighbour. If that lowers it by over 0.02 J/m², the joined cell is run from the same start. A cell that spin lowers by over 0.005 J/m², and leaves with a force of over 0.3 eV/Å, is relaxed again with it, and each cell's lowest state counts. That is done for the first pair of endings, and for any other that trails it by less than the first's bare slabs gain plus 0.15 J/m², and their ranking then counts each joined cell's gain too. Band edges are those of the unstrained bulk crystals in HSE06, plus any spin–orbit shift, lined up by the atoms' potentials in each slab's middle, and followed to the interface along any field there.", "check_against_measurements": {"summary": "The valence offsets were compared with published measurements on 103 pairs, whatever face was measured, and the conduction offsets on 40, many of them derived from measured gaps. They were 0.91 and 0.93 eV off (root mean square). Half of the valence offsets were within 0.38 eV, but 19 missed by over 1 eV, and the worst by 3.9 eV. Sorted afterwards, those with a face that is said to be made neutral by a partly filled plane, or with a warning of a field, did no better than predicting no change, and those with a gap of over 6 eV were about 1.2 eV off. The work and the dipole are unchecked. About a fifth of the library was added after this comparison: most of its magnets, ordered alloys and semimetals, every crystal of over 24 atoms, and those with Pr, Nd or a noble gas.", "properties": {"valence offset": {"bar": "missed, with a mean error in a change of 0.92 eV, against a bar of 0.35 and 1.76 for predicting no change", "least_change_taken_as_resolved": "0.95 eV"}, "conduction offset": {"bar": "missed, with a mean error in a change of 0.70 eV, against a bar of 0.35 and 1.42 for predicting no change", "least_change_taken_as_resolved": "0.95 eV"}}}, "known_limit": "Our DFT code often warns that a k-mesh, which is shifted off Γ, lacks the crystal's symmetry. For 107 bulk crystals with that warning, the HSE06 gaps were within 0.1 eV of VASP's. Its effect on the slabs is untested.", "warnings": ["Nothing tests how far the two crystals would react in time, or whether this interface could be grown. Other faces, endings or oxygen contents can give very different values."], "caution": "Some of these results are doubtful; see the notes after them.", "substrate": {"formula": "C", "space_group": "Fd-3m", "lattice_lengths_A": [3.559, 3.559, 3.559], "face": "(110)", "cells_in_the_ending": 1, "outer_planes_before_relaxing": "C₂, C₂ at 1.3 Å, C₂ at 2.5 Å", "hse06_gap_eV": 5.3, "r2scan_rvv10_gap_without_spin_orbit_coupling_eV": 4.34, "spin_orbit_coupling_included": false, "bare_ionisation_energy_eV": 6.65, "bare_electron_affinity_eV": 1.35}, "film": {"formula": "MgF2", "space_group": "P4_2/mnm", "lattice_lengths_A": [4.586, 4.586, 3.027], "face": "(100)", "cells_in_the_ending": 1, "outer_planes_before_relaxing": "F, Mg at 0.9 Å, F at 1.8 Å, F at 2.3 Å", "on_the_relaxed_bare_face": "each element's outermost atom lies at a depth of 0.0 Å for F and 0.9 Å for Mg", "note": "The lattice lengths are the unstrained crystal's, and the bare levels the strained film's.", "hse06_gap_eV": 9.63, "r2scan_rvv10_gap_without_spin_orbit_coupling_eV": 8.14, "spin_orbit_coupling_included": false, "bare_ionisation_energy_eV": 11.33, "bare_electron_affinity_eV": 1.7}, "fit": "2 cells of MgF₂(100) on 3 of C(110), with [010] along [1-1-2], in 26.9 Å² and 120 atoms; the film is strained by +1.8% and −5.0% in the plane and +2.4% along its normal", "values": {"valence_offset_eV": -4.55, "conduction_offset_eV": -0.22, "work_of_separation_J_per_m2": 0.23, "shortest_distance_across_A": 2.79, "interface_dipole_eV": 0.13, "alignment": "staggered (type II), with the lower conduction edge in MgF₂ and the higher valence edge in C"}, "standard_errors": {}, "definitions": {"valence_offset_eV": "The film's valence edge less the substrate's.", "conduction_offset_eV": "The film's conduction edge less the substrate's.", "work_of_separation_J_per_m2": "The energy to part the interface into two relaxed slabs, with the film still strained.", "shortest_distance_across_A": "The shortest distance between an atom of the substrate and one of the film.", "interface_dipole_eV": "How far joining raises the film's levels against the substrate's, from where a common vacuum level puts them."}, "search": ["the learned potential PET-MAD, with D3's dispersion, relaxed 32 placings, and has a work of separation of 0.22 J/m² for this one", "C ends, before relaxing and in one cell of its face, in C₂, C₂ at 1.3 Å, C₂ at 2.5 Å", "MgF₂ ends, before relaxing and in one cell of its face, in F, Mg at 0.9 Å, F at 1.8 Å, F at 2.3 Å", "the far face of C, away from the interface, is capped with hydrogen, which the count of atoms includes"], "other_endings": [], "bonding": "shortest distance across 2.79 Å (F–C, the film's atom first); contacts within 1.17 times their covalent radii and 0.7 Å of both atoms' shortest: none", "structure": {"cell_A": [[2.516, 3.559, 0.0], [-5.033, 3.559, 0.0], [0.0, 0.0, 48.0]], "symbols": "C C C C C C C C C C C C C C C C C C C C C C H H C C C C C C C C C C C C C C C C C C C C C C H H C C C C C C C C C C C C C C C C C C C C C C H H F Mg F F Mg F F Mg F F Mg F F Mg F F Mg F F Mg F F Mg F F Mg F F Mg F F Mg F F Mg F F Mg F F Mg F F Mg F F Mg F", "substrate_atoms": 72, "positions_from_the_learned_potential_A": [[-1.26, 6.21, 7.77], [-2.52, 5.36, 7.77], [-2.52, 4.44, 9.0], [-1.26, 3.56, 9.0], [-1.26, 6.23, 10.25], [-2.52, 5.34, 10.25], [-2.52, 4.45, 11.51], [-1.26, 3.56, 11.51], [-3.77, 2.67, 12.77], [-2.52, 5.34, 12.77], [-2.52, 4.45, 14.03], [-1.26, 3.56, 14.03], [-3.77, 2.67, 15.28], [-2.52, 5.34, 15.28], [-2.52, 4.45, 16.54], [-1.26, 3.56, 16.54], [-1.26, 6.23, 17.79], [-2.52, 5.34, 17.8], [-2.52, 4.42, 19.08], [-1.26, 3.59, 19.09], [-1.26, 6.12, 20.15], [-2.51, 5.45, 20.16], [-3.78, 3.25, 6.86], [-2.52, 4.76, 6.86], [1.26, 2.65, 7.77], [-0.0, 1.8, 7.77], [-0.0, 0.89, 9.0], [-3.78, 3.56, 9.0], [1.26, 2.67, 10.25], [0.0, 1.78, 10.25], [0.0, 0.89, 11.51], [-3.77, 3.56, 11.51], [1.26, 2.67, 12.77], [0.0, 1.78, 12.77], [-0.0, 0.89, 14.03], [-3.77, 3.56, 14.03], [1.26, 2.67, 15.28], [0.0, 1.78, 15.28], [0.0, 0.89, 16.54], [-3.77, 3.56, 16.54], [1.26, 2.67, 17.79], [-0.0, 1.78, 17.8], [-0.0, 0.86, 19.09], [-3.78, 3.59, 19.09], [1.26, 2.54, 20.14], [-0.0, 1.89, 20.17], [1.26, 3.25, 6.86], [-0.0, 1.2, 6.86], [-1.26, 2.65, 7.77], [-2.52, 1.8, 7.77], [-0.0, 4.44, 9.0], [1.26, 3.56, 9.0], [-1.26, 2.67, 10.25], [0.0, 5.34, 10.25], [0.0, 4.45, 11.51], [1.26, 3.56, 11.51], [-1.26, 2.67, 12.77], [0.0, 5.34, 12.77], [0.0, 4.45, 14.03], [1.26, 3.56, 14.03], [-1.26, 2.67, 15.28], [0.0, 5.34, 15.28], [0.0, 4.45, 16.54], [1.26, 3.56, 16.54], [-1.26, 2.67, 17.8], [-2.52, 1.78, 17.8], [-0.0, 4.42, 19.09], [1.26, 3.59, 19.09], [-1.26, 2.55, 20.15], [-2.52, 1.9, 20.16], [-1.26, 3.25, 6.86], [-0.0, 4.76, 6.86], [-1.01, 2.42, 41.14], [-1.9, 3.84, 40.2], [-0.02, 3.82, 39.37], [-2.57, 2.89, 38.65], [0.65, 4.78, 37.81], [-1.14, 4.91, 36.94], [-1.14, 2.24, 36.31], [-1.87, 3.89, 35.44], [-0.09, 3.72, 34.55], [-2.61, 2.83, 33.98], [0.65, 4.77, 33.09], [-1.12, 4.94, 32.2], [-1.12, 2.27, 31.63], [-1.87, 3.89, 30.74], [-0.09, 3.72, 29.85], [-2.61, 2.83, 29.28], [0.65, 4.77, 28.39], [-1.14, 4.91, 27.52], [-1.15, 2.23, 26.87], [-1.86, 3.89, 26.02], [-0.04, 3.77, 25.19], [-2.54, 2.94, 24.44], [0.63, 4.74, 23.65], [-1.06, 5.0, 22.79], [-3.53, 4.2, 41.14], [0.62, 2.06, 40.2], [-2.54, 5.6, 39.37], [-0.05, 1.11, 38.65], [-1.86, 6.56, 37.81], [1.37, 3.13, 36.94], [-3.66, 4.02, 36.31], [0.65, 2.11, 35.44], [-2.61, 5.5, 34.55], [-0.09, 1.05, 33.98], [-1.86, 6.55, 33.09], [1.39, 3.16, 32.2], [-3.64, 4.05, 31.63], [0.65, 2.11, 30.74], [-2.61, 5.5, 29.85], [-0.09, 1.05, 29.28], [-1.86, 6.55, 28.39], [1.38, 3.13, 27.53], [-3.66, 4.01, 26.88], [0.65, 2.1, 26.03], [-2.57, 5.56, 25.19], [-0.02, 1.15, 24.46], [-1.9, 6.5, 23.64], [1.52, 3.35, 22.68]], "relaxed_positions_A": [[-1.26, 6.21, 7.77], [-2.52, 5.36, 7.77], [-2.52, 4.44, 9.0], [-1.26, 3.56, 9.0], [-1.26, 6.23, 10.25], [-2.52, 5.34, 10.25], [-2.52, 4.45, 11.51], [-1.26, 3.56, 11.51], [-3.77, 2.67, 12.77], [-2.52, 5.34, 12.77], [-2.52, 4.45, 14.03], [-1.26, 3.56, 14.03], [-3.77, 2.67, 15.28], [-2.52, 5.34, 15.28], [-2.52, 4.45, 16.54], [-1.26, 3.56, 16.54], [-1.26, 6.23, 17.8], [-2.52, 5.34, 17.8], [-2.52, 4.43, 19.08], [-1.26, 3.59, 19.08], [-1.26, 6.14, 20.19], [-2.52, 5.43, 20.19], [-3.78, 3.25, 6.86], [-2.52, 4.76, 6.86], [1.26, 2.65, 7.77], [-0.0, 1.8, 7.77], [-0.0, 0.89, 9.0], [-3.78, 3.56, 9.0], [1.26, 2.67, 10.25], [0.0, 1.78, 10.25], [0.0, 0.89, 11.51], [-3.77, 3.56, 11.51], [1.26, 2.67, 12.77], [0.0, 1.78, 12.77], [0.0, 0.89, 14.03], [-3.77, 3.56, 14.03], [1.26, 2.67, 15.28], [0.0, 1.78, 15.28], [0.0, 0.89, 16.54], [-3.77, 3.56, 16.54], [1.26, 2.67, 17.8], [0.0, 1.78, 17.8], [-0.0, 0.86, 19.08], [-3.77, 3.59, 19.08], [1.26, 2.58, 20.17], [0.0, 1.87, 20.19], [1.26, 3.25, 6.86], [-0.0, 1.2, 6.86], [-1.26, 2.65, 7.77], [-2.52, 1.8, 7.77], [-0.0, 4.44, 9.0], [1.26, 3.56, 9.0], [-1.26, 2.67, 10.25], [0.0, 5.34, 10.25], [0.0, 4.45, 11.51], [1.26, 3.56, 11.51], [-1.26, 2.67, 12.77], [0.0, 5.34, 12.77], [0.0, 4.45, 14.03], [1.26, 3.56, 14.03], [-1.26, 2.67, 15.28], [0.0, 5.34, 15.28], [0.0, 4.45, 16.54], [1.26, 3.56, 16.54], [-1.26, 2.67, 17.79], [-2.52, 1.78, 17.8], [0.0, 4.42, 19.08], [1.26, 3.58, 19.08], [-1.26, 2.58, 20.19], [-2.51, 1.87, 20.18], [-1.26, 3.25, 6.86], [-0.0, 4.76, 6.86], [-1.0, 2.43, 41.27], [-1.89, 3.85, 40.33], [-0.01, 3.83, 39.51], [-2.55, 2.9, 38.78], [0.66, 4.79, 37.94], [-1.13, 4.92, 37.08], [-1.13, 2.25, 36.44], [-1.85, 3.9, 35.57], [-0.08, 3.73, 34.68], [-2.59, 2.84, 34.11], [0.66, 4.78, 33.22], [-1.11, 4.95, 32.33], [-1.11, 2.28, 31.77], [-1.85, 3.9, 30.87], [-0.08, 3.73, 29.99], [-2.59, 2.84, 29.41], [0.66, 4.78, 28.52], [-1.13, 4.92, 27.66], [-1.13, 2.25, 27.01], [-1.84, 3.9, 26.15], [-0.02, 3.79, 25.33], [-2.52, 2.95, 24.57], [0.63, 4.74, 23.78], [-1.06, 5.01, 22.92], [-3.51, 4.21, 41.27], [0.63, 2.07, 40.33], [-2.53, 5.61, 39.51], [-0.04, 1.12, 38.78], [-1.85, 6.57, 37.94], [1.39, 3.14, 37.08], [-3.64, 4.03, 36.44], [0.66, 2.12, 35.57], [-2.6, 5.51, 34.68], [-0.08, 1.06, 34.11], [-1.85, 6.56, 33.22], [1.41, 3.17, 32.33], [-3.63, 4.06, 31.77], [0.66, 2.12, 30.87], [-2.6, 5.51, 29.99], [-0.08, 1.06, 29.41], [-1.85, 6.56, 28.52], [1.39, 3.14, 27.66], [-3.64, 4.02, 27.01], [0.67, 2.12, 26.16], [-2.55, 5.58, 25.33], [-0.0, 1.17, 24.59], [-1.88, 6.51, 23.78], [1.51, 3.3, 22.86]], "largest_force_eV_per_A": 0.193}, "spins_of_the_dangling_bonds": ["from a start with alternating spins, and in our DFT code's spheres, the 6 atoms with dangling bonds on C's joining face keep 0.26 µB, of both signs, when it's bare, and 0.25 to 0.26 µB, of both signs, in the joined cell", "spin on the dangling bonds of its joining face lowers C's bare slab by 0.31 J/m², once it's relaxed again", "starting the dangling bonds with spin lowers the joined cell by 0.30 J/m², once it's relaxed again"], "notes_on_the_results": {"warnings": ["Alone, the slab of C has states deep in its gap, as a face that isn't fully reconstructed does. Its bare levels, the dipole and the work may therefore be far from a real surface's, and so may the line-up where the crystals hardly bond.", "The dangling bonds' spins were started only in the collinear ways that the method names, on structures that were found without them. r²SCAN often favours magnetism too much, and the real face may have none."]}, "run_times": ["structure search with the learned potential PET-MAD and D3 (120 atoms): 229 s on 16 vCPUs (Intel Xeon).", "r²SCAN+rVV10 potentials and edges of a bulk crystal in our DFT code, 2 runs (2 to 6 atoms): 3 to 7 s each on 16 vCPUs (AMD EPYC).", "HSE06 band edges of a bulk crystal in our DFT code, 2 runs (2 to 6 atoms): 4 to 5 s each on 16 vCPUs (AMD EPYC, Intel Xeon).", "r²SCAN+rVV10 relaxation of a slab in our DFT code, 3 runs (48 to 120 atoms): 45 to 289 s each on 16 vCPUs (AMD EPYC, Intel Xeon).", "r²SCAN+rVV10 single point of a slab in our DFT code, 3 runs (48 to 120 atoms): 15 to 54 s each on 16 vCPUs (AMD EPYC).", "r²SCAN+rVV10 single point of a slab, from further starts of its spins, in our DFT code, 4 runs (72 to 120 atoms): 50 to 294 s each on 16 vCPUs (AMD EPYC, Intel Xeon).", "r²SCAN+rVV10 relaxation of a slab, from further starts of its spins, in our DFT code, 2 runs (72 to 120 atoms): 394 to 552 s each on 16 vCPUs (AMD EPYC, Intel Xeon).", "HSE06 band edges of C, at listed points and over the zone, in our DFT code (2 atoms): 6 s on 16 vCPUs (AMD EPYC).", "HSE06 band edges of MgF₂, at listed points and over the zone, in our DFT code (6 atoms): 9 s on 16 vCPUs (AMD EPYC)."]}